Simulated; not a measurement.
{"material": "amorphous Si₅₄Mg₄₀Ti₆ oxynitride with 25% N", "family": "silicate, aluminate and oxynitride glasses", "design": {"Al": 0, "Mg": 40, "Sr": 0, "La": 0, "Y": 0, "Sc": 0, "Ta": 0, "Ti": 6, "nitrogen": 25}, "nominal_atomic_percent": {"Si": 22.29, "Mg": 16.51, "Ti": 2.48, "O": 44.04, "N": 14.68}, "method": "One small cell of this glass, which a learned potential quenched from the melt. r²SCAN in the DFT code relaxed the atoms without spin, in a cell whose volume the potential had set, and HSE06 was run on the result. A gap lies between a cell's highest filled and lowest empty levels at Γ, so tail and defect states count. The formation energy is from the elements' crystals and O₂ and N₂ molecules, with no correction. The quench is many orders of magnitude faster than any real melt's, and the glass has no hydrogen or pores, so a deposited film may be denser or lighter. This composition may crystallise, unmix or lose nitrogen when it is really melted.", "check_against_measurements": "None of these values has been checked against measurements.", "atoms_in_the_cell": {"Mg": 13, "N": 12, "O": 35, "Si": 18, "Ti": 2}, "shows_crystalline_order": false, "formation_energy_ev_per_atom": -2.444, "r2scan_gap_ev": 3.112, "hse06_gap_ev": 4.258, "relaxation": {"converged": true, "steps": 8, "energy_change_ev": -0.131, "largest_force_left_ev_per_angstrom": 0.033}, "structure_from_the_learned_potential": {"cubic_cell_side_angstrom": 9.939, "positions_angstrom": {"Mg": [[6.554, 5.19, 1.465], [0.364, 8.473, 5.879], [8.275, 7.258, 3.52], [8.575, 3.933, 4.059], [1.381, 2.04, 1.144], [4.438, 1.481, 9.867], [8.27, 7.423, 0.265], [2.113, 7.777, 8.395], [9.163, 0.29, 9.799], [3.336, 5.034, 0.26], [7.051, 9.803, 1.709], [4.734, 4.374, 7.327], [2.664, 2.77, 5.424]], "N": [[0.015, 6.31, 9.505], [3.471, 0.869, 8.207], [5.48, 7.96, 8.1], [4.386, 1.803, 5.666], [2.74, 4.443, 6.667], [3.441, 7.309, 0.075], [6.197, 0.361, 7.216], [0.903, 6.71, 6.871], [5.413, 2.634, 8.316], [1.227, 2.158, 7.074], [2.031, 5.808, 1.872], [9.937, 4.263, 7.582]], "O": [[5.777, 0.013, 0.095], [1.345, 9.322, 7.406], [0.669, 0.842, 2.539], [5.137, 8.253, 5.205], [8.31, 2.076, 7.943], [7.562, 3.683, 2.408], [9.005, 8.938, 1.485], [4.801, 5.406, 8.91], [1.01, 0.943, 9.477], [7.925, 8.974, 8.99], [4.669, 4.587, 1.695], [7.858, 5.665, 4.831], [4.639, 0.084, 3.392], [5.202, 2.599, 3.262], [6.614, 8.292, 3.018], [9.798, 3.477, 0.967], [5.669, 5.992, 6.285], [9.939, 8.368, 3.869], [2.317, 6.107, 4.582], [0.37, 4.58, 3.486], [2.157, 3.805, 9.326], [8.657, 9.408, 6.075], [7.08, 4.138, 7.033], [6.798, 0.996, 4.427], [4.006, 7.55, 2.806], [8.188, 6.425, 7.379], [2.875, 3.75, 3.568], [7.432, 3.801, 9.78], [3.38, 7.117, 6.776], [1.689, 8.494, 1.795], [8.842, 2.523, 5.521], [8.01, 1.452, 0.954], [6.326, 6.884, 0.476], [8.544, 6.139, 1.866], [3.365, 2.304, 1.37]], "Si": [[4.96, 7.463, 6.581], [4.788, 1.363, 7.263], [5.217, 1.347, 4.28], [7.277, 5.613, 6.321], [9.711, 5.947, 7.86], [1.665, 3.748, 7.819], [9.527, 2.75, 6.967], [2.836, 7.367, 1.659], [1.869, 5.096, 3.409], [2.265, 6.018, 6.199], [5.028, 6.937, 9.426], [4.052, 3.315, 2.434], [5.105, 8.463, 3.583], [8.221, 3.014, 1.122], [0.381, 9.21, 2.503], [7.001, 3.126, 8.339], [6.386, 9.332, 8.622], [1.817, 0.79, 8.05]], "Ti": [[7.652, 0.824, 6.049], [0.145, 5.397, 1.174]]}}, "structure_relaxed_by_dft": {"cubic_cell_side_angstrom": 9.939, "positions_angstrom": {"Mg": [[6.549, 5.145, 1.429], [0.362, 8.509, 5.873], [8.285, 7.253, 3.527], [8.609, 3.9, 4.047], [1.369, 2.019, 1.163], [4.411, 1.413, 9.898], [8.255, 7.418, 0.269], [2.158, 7.823, 8.373], [9.177, 0.257, 9.76], [3.334, 5.053, 0.239], [7.088, 9.809, 1.722], [4.721, 4.335, 7.327], [2.638, 2.786, 5.395]], "N": [[9.939, 6.336, 9.482], [3.468, 0.822, 8.198], [5.48, 7.954, 8.108], [4.405, 1.862, 5.683], [2.723, 4.446, 6.67], [3.443, 7.295, 0.073], [6.206, 0.374, 7.228], [0.901, 6.727, 6.855], [5.394, 2.618, 8.365], [1.222, 2.164, 7.081], [1.987, 5.851, 1.883], [0.0, 4.276, 7.575]], "O": [[5.796, 9.922, 0.111], [1.31, 9.337, 7.405], [0.656, 0.859, 2.587], [5.106, 8.249, 5.207], [8.297, 2.065, 7.919], [7.58, 3.671, 2.392], [9.008, 8.942, 1.488], [4.798, 5.416, 8.884], [1.023, 0.934, 9.488], [7.93, 8.949, 8.976], [4.661, 4.577, 1.666], [7.86, 5.612, 4.833], [4.618, 0.104, 3.425], [5.209, 2.591, 3.241], [6.612, 8.313, 3.043], [9.815, 3.494, 0.971], [5.67, 5.983, 6.267], [0.002, 8.374, 3.872], [2.356, 6.144, 4.576], [0.417, 4.528, 3.607], [2.148, 3.813, 9.323], [8.644, 9.435, 6.093], [7.039, 4.101, 7.022], [6.805, 0.991, 4.426], [4.011, 7.587, 2.781], [8.17, 6.391, 7.375], [2.891, 3.768, 3.555], [7.446, 3.8, 9.772], [3.385, 7.106, 6.795], [1.692, 8.543, 1.791], [8.839, 2.531, 5.516], [8.056, 1.444, 0.927], [6.321, 6.864, 0.488], [8.588, 6.137, 1.882], [3.339, 2.292, 1.386]], "Si": [[4.966, 7.452, 6.588], [4.782, 1.365, 7.278], [5.23, 1.366, 4.3], [7.263, 5.569, 6.32], [9.704, 5.957, 7.837], [1.653, 3.747, 7.82], [9.518, 2.771, 6.958], [2.824, 7.403, 1.648], [1.87, 5.116, 3.42], [2.269, 6.02, 6.191], [5.034, 6.928, 9.427], [4.047, 3.307, 2.422], [5.095, 8.488, 3.586], [8.251, 3.005, 1.102], [0.37, 9.229, 2.512], [6.988, 3.099, 8.349], [6.392, 9.326, 8.618], [1.812, 0.795, 8.049]], "Ti": [[7.647, 0.845, 6.063], [0.154, 5.419, 1.125]]}}, "run_times": ["a learned potential's quench at 7 K/ps in LAMMPS, 4 melts to a run, 4 runs (395 to 397 atoms): 3,878 to 3,921 s each on 4 vCPUs (AMD EPYC).", "a learned potential's quench of 6 small cells in LAMMPS (80 atoms): 218 s on 4 vCPUs (AMD EPYC).", "r²SCAN relaxation, 6 runs (80 to 82 atoms): 19 to 42 s each on 16 vCPUs (AMD EPYC, Intel Xeon).", "r²SCAN single point, 6 runs (80 to 82 atoms): 6 to 24 s each on 16 vCPUs (AMD EPYC, Intel Xeon).", "HSE06 single point, 6 runs (80 to 82 atoms): 14 to 31 s each on 16 vCPUs (AMD EPYC, Intel Xeon)."]}